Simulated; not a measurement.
{"film": "amorphous In–Zn oxide (In:Zn = 1:5)", "defect": "one H in an oxygen vacancy", "series": "Single H atoms in oxygen vacancies in amorphous In–Zn oxide (In:Zn = 1:5), from site to site", "method": "Plane-wave PAW DFT in our DFT code, at the one k-point (¼, ¼, ¼) and at the film's own fixed lattice. r²SCAN found the structures, with the middle of a smooth cutoff at 330 eV in the searches and then at 540 eV. HSE06, DD-PBE0 and HISS are single points at those structures, at 510 eV. DD-PBE0 has 1/ε∞ = 0.253 of exact exchange, by the film's calculated ε∞, and HISS is a double range-separated hybrid. An even number of electrons was relaxed without spin, and then tested for a lower magnetic state in r²SCAN, but in the hybrids only at saddles with a narrow gap. \"HSE06, relaxed\" is no single point, but has each structure converged again in HSE06. At each charge DFT relaxed starting structures about the site, and for a full shell that stayed there a learned potential proposed more. The lowest form at the site was taken, which needn't be the lowest in the cell. Where hops were searched, it then settled, step by step, into any lower minimum that it reaches with its electrons kept, either over less than 0.2 eV or, if that minimum is no hop away, by a way no higher than its lowest hop. Values are for the settled form unless they say otherwise. Only forms with the H on metal were searched, and a hydroxyl beside trapped electrons may lie lower. Further electrons count as the defect's if a metal within 4.2 Å of the H has a good share of them, so their trap may be a new bond beside it. Some starts at −1 moved metals or an O by 1 to 3 Å to make room for one, and how fast such a form arises is unknown. The learned potential followed up only the first round of those starts, and only where that gave a new or lower form. A hop moves an O or H by over 1.5 Å to another site, or changes what an H is bonded to. It keeps any trapped electrons at every minimum and saddle on its way, and in r²SCAN has a barrier back of at least 0.15 eV. Its barrier is r²SCAN's highest saddle over the start, with no zero-point energy or correction for images. Where it has several, those within 0.1 eV of that one were tested too, and some lower ones, as where its prefactor is large. Its rate adds the waiting time over any of them that lengthens the wait by a quarter or more in some method. An untested one may still be the slowest. A rate is along that one way, and counts no time in any minimum but the start. A hop's end may fall further. A single hop may be undone, so these aren't the activation energies of diffusion. Climbing-image nudged elastic bands (NEBs) ran towards the likeliest neighbouring minima. A saddle was sought at each hump, and any that converged was relaxed down both sides, until saddles, or NEBs with no hump, joined the two ends, or a few rounds had run. The lowest hops found are given, with each sort of end in turn. Rates are from harmonic transition-state theory with quantum modes and no thermal expansion, times Skodje and Truhlar's tunnelling factor for a parabolic barrier. A prefactor is one saddle's rate divided by exp(−barrier/kT), so it includes the zero-point energy, which the barrier leaves out. Every method's rate has r²SCAN's prefactor, in which any other mode within 15 cm⁻¹ of zero counts as 15. The modes are the whole cell's, at the lower cutoff. Structures and charges are r²SCAN's. In, Ga and Zn count as bonded to O within 2.65, 2.35 and 2.5 Å, and to H within 2.45, 2.2 and 2.25. A bond to O is broken or made if it passes that by 0.15 Å on both sides. Coordinates are in Å from the O, the vacant site, the H or the middle of two H.", "film's_making": "The film is modelled by 6 cubic, periodic and stoichiometric cells of 150 atoms, with no surface and no hydrogen of their own. A learned potential cooled each from a melt, at 30 K/ps from 1,900 to 700 K, at no pressure. Most compositions were cooled more slowly, but those like this one then tend to crystallise. 2 more of this film's cells were dropped for beginning to crystallise. r²SCAN relaxed the cells to zero pressure, though a cube keeps a shear stress of about 1 GPa, and aged them: it put a vacancy (neutral, and +2) or a proton at each O, or a hydride beside each metal atom, relaxed, undid that and relaxed again, and kept any form that was over 0.04 eV lower with no O–O or metal–metal bond. A wider search can still find lower ones. A sputtered or ALD film isn't made so, and its structure may differ.", "known_errors": "At 34 sites r²SCAN's search was repeated with twice the effort and another seed. Of their 50 lowest barriers, 37 stayed within 0.05 eV. The rest moved by a median of 24%, and three several-fold, mostly as the defect began in another form. At the full cutoff and with opposite finite differences, 12 hops' r²SCAN prefactors moved by 0.08 of a decade (root mean square; 20%), but the harmonic approximation itself wasn't tested. Converged again in cells eight times as large, in r²SCAN at the lower cutoff, 61 barriers moved by 0.10 eV (root mean square; 12% of their mean), and most where the defect rearranges the film widely. Nine more had saddles whose filled level lay over r²SCAN's conduction edge or within 0.3 eV of it, and at least four of those ionised. Even with their electrons kept at the defect, the nine fell by 25% on average (17% in HSE06 at those structures), and two by over 75%. At the same structures, 31 r²SCAN barriers differed in VASP by 0.05 eV (root mean square; 6%). Against the RPA at the same structures, 36 barriers of defects with H were on average 12% lower in r²SCAN, and 7 to 8% in HSE06 and DD-PBE0, while HISS's scattered by 12%. For 24 of bare vacancies, the root mean square difference was 5% in HSE06 and DD-PBE0, 10% in r²SCAN and 14% in HISS.", "lab_check": "We found no measured barrier or rate that is known to be this defect's, so these values are unchecked. Models of films' anneals and transistors' drift that were built on like calculations have missed their tests against measurements.", "cell": {"atoms": "In12 Zn60 O78", "side_Å": 12.24, "film's_density_g/cm³": 5.92}, "site": "cell 2, site 94 (Zn4), an O that was chosen at random, apart from its cell's others", "charges": [{"charge": "+1", "start": {"vacant_O_site_in_the_perfect_film": {"its_metals_(and_how_many_O_each_has)": "Zn at 1.93 Å (4 O), Zn at 1.99 Å (4 O), Zn at 2.04 Å (4 O), Zn at 2.07 Å (5 O)", "Bader_charge_e": -1.29, "electron's_potential_energy_over_the_mean_at_O_eV": 0.25}, "hydrogen_is": "H on metal", "hydrogen": [{"nearest_O_Å": 2.889, "its_metals": "Zn at 1.71 Å (3 O), Zn at 1.75 Å (3 O)", "Bader_charge_e": -0.46}]}, "search": "74 relaxations at neighbouring places, 41 NEBs and 49 saddles", "hops": [{"hop": "from H on metal to a hydroxyl", "saddles_on_the_way": 1, "H_moves_Å": [2.6], "film's_change": {"furthest_move": "Zn by 0.73 Å", "move_over_0.5_Å": "1 Zn", "bonds_broken": "1 Zn–O", "bonds_made": "1 Zn–O"}, "saddle": {"its_unstable_mode_moves_most": "H", "hydrogen": [{"nearest_O_Å": 1.393, "next_O_Å": 2.7, "between_those_O_Å": 2.71, "nearest_O's_metals": "Zn at 2.02 Å (4 O), In at 2.04 Å (5 O), Zn at 2.33 Å (4 O)", "its_metals": "Zn at 1.82 Å (4 O), Zn at 1.96 Å (3 O)", "Bader_charge_e": -0.02}], "atoms_within_3.5_Å_of_the_moving_H_xyz": "H 0.00 0.00 0.00; O 0.55 0.19 -1.27; Zn 1.62 0.23 0.79; Zn -0.67 -0.94 1.58; In -1.03 1.04 -2.23; O 2.21 -1.54 -0.02; In 0.54 -2.68 -0.75; Zn -1.08 2.46 1.22; O -1.22 2.63 -0.71; O 0.26 -2.68 1.41; O -1.57 -2.40 -1.34; O -2.68 -1.17 1.35; Zn -2.94 -1.17 -0.73; O 2.33 2.12 0.86; Zn 1.40 -0.36 -3.01; O -2.98 0.58 -1.62", "imaginary_wavenumber_cm⁻¹": 1394}, "end": {"hydrogen_is": "a hydroxyl", "hydrogen": [{"nearest_O_Å": 0.977, "next_O_Å": 1.8, "between_those_O_Å": 2.73, "nearest_O's_metals": "Zn at 1.99 Å (4 O), In at 2.05 Å (5 O)", "Bader_charge_e": 0.58}], "trapped_electrons": {"of_the_highest_filled_level": "Zn with 3 O has 18% (and gains 0.50 e), Zn with 3 O has 17% (and gains 0.40 e), Zn with 4 O has 7% (and gains 0.12 e)", "closest_of_those_metals": "Zn–Zn at 2.54 Å, against 3.25 in the perfect film"}}, "end_over_the_start_eV": {"r²SCAN": 0.35, "HSE06": 0.35, "DD-PBE0": 0.37, "HISS": 0.66, "HSE06, relaxed": 0.33}, "barrier_eV": {"r²SCAN": 1.4, "HSE06": 1.5, "DD-PBE0": 1.52, "HISS": 1.82, "HSE06, relaxed": 1.5}, "barrier's_range_across_methods": {"eV": 0.42, "percent_of_their_mean": 27}, "zero-point_change_eV": -0.1, "rates": {"100 °C": {"prefactor_THz": 1200.0, "log10_of_the_rate_per_second": {"r²SCAN": -3.8, "HSE06": -5.1, "DD-PBE0": -5.4, "HISS": -9.5, "HSE06, relaxed": -5.1}, "range_in_decades": 5.6, "H's_rate_over_D's": 5.2}, "250 °C": {"prefactor_THz": 260.0, "log10_of_the_rate_per_second": {"r²SCAN": 0.9, "HSE06": 0.0, "DD-PBE0": -0.2, "HISS": -3.1, "HSE06, relaxed": 0.0}, "range_in_decades": 4.0, "H's_rate_over_D's": 2.3}, "400 °C": {"prefactor_THz": 160.0, "log10_of_the_rate_per_second": {"r²SCAN": 3.7, "HSE06": 3.0, "DD-PBE0": 2.8, "HISS": 0.6, "HSE06, relaxed": 3.0}, "range_in_decades": 3.1, "H's_rate_over_D's": 1.9}}, "notes": ["At the end, in r²SCAN, the highest filled level lies over the conduction edge or within 0.3 eV of it, so in a larger cell the band may take its electrons."]}, {"hop": "from H on metal to a hydroxyl", "saddles_on_the_way": 3, "H_moves_Å": [2.89], "film's_change": {"furthest_move": "O by 1.12 Å", "move_over_0.5_Å": "3 O and 1 In", "bonds_broken": "1 In–O", "bonds_made": "2 In–O and 1 Zn–O"}, "saddle": {"its_unstable_mode_moves_most": "H", "hydrogen": [{"nearest_O_Å": 1.438, "next_O_Å": 2.53, "between_those_O_Å": 2.8, "nearest_O's_metals": "Zn at 1.90 Å (3 O), Zn at 1.93 Å (4 O), Zn at 1.99 Å (5 O)", "its_metals": "Zn at 1.73 Å (3 O), Zn at 1.99 Å (3 O)", "Bader_charge_e": 0.0}], "atoms_within_3.5_Å_of_the_moving_H_xyz": "H 0.00 0.00 0.00; O 1.10 -0.56 0.74; Zn -0.01 0.63 -1.61; Zn -1.79 -0.83 -0.27; Zn 0.00 -0.31 2.32; O 1.03 -1.17 -1.99; Zn 1.13 -2.24 -0.32; O -1.80 -0.77 1.74; O -0.92 -2.54 -0.77; O 1.06 2.35 -1.21; Zn 2.71 0.20 1.38; O 0.46 1.67 2.60; In 0.99 2.91 0.90; O -0.64 0.31 -3.42", "imaginary_wavenumber_cm⁻¹": 1263}, "end": {"hydrogen_is": "a hydroxyl", "hydrogen": [{"nearest_O_Å": 0.976, "next_O_Å": 1.9, "between_those_O_Å": 2.66, "nearest_O's_metals": "Zn at 1.93 Å (3 O), Zn at 1.98 Å (4 O), Zn at 2.15 Å (5 O)", "Bader_charge_e": 0.59}], "trapped_electrons": {"of_the_highest_filled_level": "Zn with 3 O has 18% (and gains 0.56 e), Zn with 3 O has 15% (and gains 0.35 e), Zn with 4 O has 6% (and gains 0.13 e)", "closest_of_those_metals": "Zn–Zn at 2.57 Å, against 3.25 in the perfect film"}}, "end_over_the_start_eV": {"r²SCAN": 0.54, "HSE06": 0.6, "DD-PBE0": 0.63, "HISS": 0.99, "HSE06, relaxed": 0.59}, "barrier_eV": {"r²SCAN": 1.46, "HSE06": 1.64, "DD-PBE0": 1.66, "HISS": 2.03, "HSE06, relaxed": 1.64}, "barrier's_range_across_methods": {"eV": 0.57, "percent_of_their_mean": 34}, "zero-point_change_eV": -0.1, "rates": {"100 °C": {"prefactor_THz": 380.0, "log10_of_the_rate_per_second": {"r²SCAN": -5.1, "HSE06": -7.6, "DD-PBE0": -7.9, "HISS": -12.8, "HSE06, relaxed": -7.6}, "range_in_decades": 7.8, "H's_rate_over_D's": 3.4}, "250 °C": {"prefactor_THz": 110.0, "log10_of_the_rate_per_second": {"r²SCAN": 0.0, "HSE06": -1.7, "DD-PBE0": -2.0, "HISS": -5.5, "HSE06, relaxed": -1.7}, "range_in_decades": 5.5, "H's_rate_over_D's": 2.0}, "400 °C": {"prefactor_THz": 74.0, "log10_of_the_rate_per_second": {"r²SCAN": 3.0, "HSE06": 1.6, "DD-PBE0": 1.4, "HISS": -1.3, "HSE06, relaxed": 1.6}, "range_in_decades": 4.3, "H's_rate_over_D's": 1.7}}, "notes": ["At the end, in r²SCAN, the highest filled level lies over the conduction edge or within 0.3 eV of it, so in a larger cell the band may take its electrons."]}, {"hop": "H moves among the metals", "saddles_on_the_way": 1, "H_moves_Å": [4.53], "film's_change": {"furthest_move": "O by 1.22 Å", "move_over_0.5_Å": "4 O and 2 Zn", "bonds_broken": "2 Zn–O", "bonds_made": "1 In–O and 4 Zn–O"}, "saddle": {"its_unstable_mode_moves_most": "H", "hydrogen": [{"nearest_O_Å": 2.205, "its_metals": "Zn at 1.66 Å (4 O), Zn at 1.91 Å (4 O)", "Bader_charge_e": -0.41}], "atoms_within_3.5_Å_of_the_moving_H_xyz": "H 0.00 0.00 0.00; Zn -1.43 0.19 0.81; Zn 1.49 1.06 -0.56; O 2.06 -0.39 0.68; Zn 1.18 -1.96 -0.02; O -2.04 0.33 -1.11; O -0.31 0.59 2.66; O 0.06 -2.25 -1.57; Zn -1.17 1.65 -2.18; O 0.60 2.30 -1.84; In -1.58 -1.35 -2.39; O -2.36 1.94 1.12; In 1.81 0.21 2.74; O 1.82 2.84 0.50", "imaginary_wavenumber_cm⁻¹": 215}, "end": {"hydrogen_is": "H on metal", "hydrogen": [{"nearest_O_Å": 2.646, "its_metals": "Zn at 1.72 Å (3 O), Zn at 1.76 Å (3 O)", "Bader_charge_e": -0.43}]}, "end_over_the_start_eV": {"r²SCAN": 1.75, "HSE06": 1.88, "DD-PBE0": 1.88, "HISS": 2.06, "HSE06, relaxed": 1.88}, "barrier_eV": {"r²SCAN": 1.98, "HSE06": 2.07, "DD-PBE0": 2.07, "HISS": 2.15, "HSE06, relaxed": 2.07}, "barrier's_range_across_methods": {"eV": 0.18, "percent_of_their_mean": 9}, "zero-point_change_eV": -0.01, "rates": {"100 °C": {"prefactor_THz": 40.0, "log10_of_the_rate_per_second": {"r²SCAN": -13.1, "HSE06": -14.4, "DD-PBE0": -14.4, "HISS": -15.5, "HSE06, relaxed": -14.3}, "range_in_decades": 2.4, "H's_rate_over_D's": 1.3}, "250 °C": {"prefactor_THz": 42.0, "log10_of_the_rate_per_second": {"r²SCAN": -5.4, "HSE06": -6.3, "DD-PBE0": -6.3, "HISS": -7.1, "HSE06, relaxed": -6.3}, "range_in_decades": 1.7, "H's_rate_over_D's": 1.2}, "400 °C": {"prefactor_THz": 44.0, "log10_of_the_rate_per_second": {"r²SCAN": -1.2, "HSE06": -1.9, "DD-PBE0": -1.9, "HISS": -2.5, "HSE06, relaxed": -1.8}, "range_in_decades": 1.3, "H's_rate_over_D's": 1.2}}}]}], "note_on_the_runs": "A run of rough relaxations has up to four, with the time of all and the steps of the longest.", "run_times": ["rough r²SCAN relaxations of a search, in our DFT code, 33 runs (150 atoms): 261 to 2,211 s each on 4 vCPUs (AMD EPYC, Intel Xeon).", "rough r²SCAN bands, with their saddles and descents, in our DFT code, 20 runs (150 atoms): 215 to 2,265 s each on 8 vCPUs (AMD EPYC, Intel Xeon).", "rough r²SCAN bands, with their saddles and descents, in our DFT code, 21 runs (150 atoms): 211 to 4,365 s each on 4 vCPUs (AMD EPYC, Intel Xeon).", "r²SCAN saddle search and single point, in our DFT code, 3 runs (150 atoms): 165 to 640 s each on 8 vCPUs (AMD EPYC, Intel Xeon).", "single points in HSE06, DD-PBE0, HISS, with the search for lower states, in our DFT code, 6 runs (150 atoms): 41 to 102 s each on one H100.", "HSE06 saddle search and single point, in our DFT code, 3 runs (150 atoms): 24 to 35 s each on one H100.", "r²SCAN relaxation and single point, in our DFT code, 3 runs (150 atoms): 199 to 550 s each on 8 vCPUs (Intel Xeon).", "HSE06 relaxation and single point, in our DFT code, 3 runs (150 atoms): 23 to 27 s each on one H100.", "the whole cell's rough r²SCAN force constants, by finite differences, in our DFT code, 4 runs (150 atoms): 149 to 198 s each on one H100."]}